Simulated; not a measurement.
{"formula": "FrRbSeO3", "space_group": "P-3m1", "property": "band gap", "method": {"name": "HSE06, without phonons or spin–orbit coupling, but for the values that name the coupling", "program": "dft", "known_error": "In our tests on crystals other than halides to which it gave 4 to 6 eV, HSE06 missed 14 measured band gaps by 0.4 eV on average, nearly always too narrow, and 28 edges of absorption by as much, either way."}, "notes": ["HSE06's band edges were sought on its k-mesh, at points where the ground state's bands lie at or near their edges, and where its own levels pointed to a narrower gap. So a place that symmetry doesn't fix is usually taken from those bands, and is only rough.", "The change that spin–orbit coupling makes to the gap is from HSE06 made self-consistent with it.", "Coordinates of k are in the reciprocal axes of the conventional cell.", "The remaining notes are on the crystal's structure and ground state.", "Nearly all the compounds of Fr from which the hull is built are copies of like elements' compounds, so a missing competing phase is likelier than usual."], "values": {"band_gap_eV": 5.51, "gap_type": "indirect", "valence_top_at": "L", "conduction_bottom_at": "K", "least_direct_gap_eV": 5.7, "least_direct_gap_at": "near k = (0.37, 0.22, 0.48)", "band_gap_with_spin_orbit_eV": 5.48, "least_direct_gap_with_spin_orbit_eV": 5.67}, "structure": {"cell": {"a": 6.483, "c": 7.696}, "sites": [["Fr", "2d", "1/3", "2/3", 0.158], ["Rb", "1a", 0, 0, 0], ["Rb", "1b", 0, 0, 0.5], ["Se", "2d", "1/3", "2/3", 0.6719], ["O", "6i", 0.1959, 0.8041, 0.7643]], "relaxed_in": "r²SCAN", "starting_structure": "a guess, made by putting other elements into another crystal's structure, with its cell estimated from like compounds, by learned potentials and a fit to DFT's volumes"}, "ground_state": {"method": "r²SCAN", "program": "dft", "energy_above_hull_meV_per_atom": 0, "band_gap_eV": 4.6, "band_gap_with_spin_orbit_eV": 4.58, "magnetic_order": "none"}, "run_times": {"this_property": ["HSE06 single point with band energies, 2 runs (12 atoms, 18 k-points): 9 s (bands at 2 k-points) and 25 s (bands at 5 k-points) on 16 vCPUs.", "HSE06+SOC single point with band energies (12 atoms, 18 k-points, bands at 2 k-points): 4.2 min on 32 vCPUs (Intel Xeon).", "Together these used 2.4 vCPU-hours."]}}